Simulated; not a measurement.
{"material": "I4/mmm Mn₂Au(001) on Pcca BiGaO₃(001)", "family": "metals on semiconductors and insulators", "design": {"substrate": "BiGaO3", "film": "Mn2Au", "fit": 1}, "method": "One abrupt interface between two stoichiometric slabs in vacuum, at 0 K, with the film strained to the substrate. Indices are on the axes of each space group's standard setting. Each crystal was relaxed beforehand in r²SCAN+rVV10 in VASP. The learned potential PET-MAD ranked its faces and endings, and with D3 chose the arrangement, and but for magnetic metals and some other magnets set the film's thinning and inner displacements and each slab's far face, which DFT holds as they are. r²SCAN+rVV10 in our DFT code (PAW, 480 eV, dipole correction) relaxed up to 6 Å on each side of the interface, and the same atoms of each slab alone, for up to three pairs of endings. The values are those of the pair with the highest work of separation less the cost of its two cuts, which is the potential's less what the bare slabs gain in DFT. Band edges are those of the unstrained bulk crystals in HSE06, plus any spin–orbit shift from r²SCAN in VASP, lined up by the atoms' potentials in each slab's middle, and followed to the interface along any field there.", "check_against_measurements": {"summary": "The barriers were compared with published measurements on 249 pairs, whatever face was measured and with a pair's two barriers related by its measured gap, and were 0.45 eV off for electrons and 0.53 for holes (root mean square), with the largest misses on wide gaps. Their differences between two substrates under one metal beat predicting none, though for electrons only narrowly without the gaps of over 5 eV, but those between two metals on one substrate didn't: they were 0.44 eV off against 0.38, though 70% of those measured at 0.2 eV or more had the right sign. The works were compared with those of 62 pairs, mostly from liquid drops on ceramics or glass and then raised by 28% (the median by which the solid metals' calculated surface energies exceed their liquids' measured surface tensions), and were 0.76 J/m² too high on average, most of all on nitrides, SiC and diamond, and their differences were worse than predicting none (1.04 against 0.54 J/m²). The dipole is unchecked. Where two metals' barriers were calculated to differ by 0.65 eV or more, the measured difference was typically a third of that, so a ranking of metals is the calculation's, and may not hold in real contacts. The 25 electron barriers that were calculated at 0.6 eV or less, with 1.5 eV or more for holes, were 0.5 eV too low on average. About a fifth of the library was added after this comparison: most of its magnets, ordered alloys and semimetals, every crystal of over 24 atoms, and those with Pr, Nd or a noble gas. Eleven electron barriers with those metals, seven of them Cr's, were then 0.77 eV off, or 0.43 without Cr on BN, which was 2.2 eV too low. Three more were stopped unfinished.", "properties": {"electron barrier": {"bar": "missed, with an error in a change of substrate of 0.63 eV, against a bar of 0.40 and 1.31 for predicting no change", "least_change_taken_as_resolved": "0.65 eV"}, "hole barrier": {"bar": "missed, with an error in a change of substrate of 0.80 eV, against a bar of 0.40 and 1.71 for predicting no change", "least_change_taken_as_resolved": "0.8 eV"}}, "failed": {"a barrier's change between two metals on one substrate": "an error of 0.44 eV, against a bar of 0.40 and 0.38 for predicting no change", "work of separation": "an error in a change of 1.04 J/m², against a bar of 0.45 and 0.54 for predicting no change"}}, "known_limit": "Against measurements of liquid metals on crystals with a gap, this method's works of separation did worse than predicting no change. They are those of ideal, clean faces, and can be many times the measured ones, above all on diamond, SiC and nitrides.", "warnings": ["r²SCAN often makes a magnetic metal's moments too large, as it may Mn₂Au's.", "Nothing tests how far the two crystals would react in time, or whether this interface could be grown. Other faces, endings or oxygen contents can give very different values."], "caution": "Some of these results are doubtful; see the notes after them.", "substrate": {"formula": "BiGaO3", "space_group": "Pcca", "lattice_lengths_A": [5.413, 5.143, 9.878], "face": "(001)", "cells_in_the_ending": 1, "outer_planes_before_relaxing": "O, BiGa at 1.2 Å, O₂ at 2.0 Å, O₂ at 3.0 Å (the cut goes through a plane of O₂, and leaves it partly filled, with O)", "on_the_relaxed_bare_face": "each element's outermost atom lies at a depth of 0.0 Å for O, 1.0 Å for Bi and 1.3 Å for Ga", "hse06_gap_eV": 2.94, "r2scan_rvv10_gap_without_spin_orbit_coupling_eV": 2.34, "spin_orbit_coupling_included": true, "bare_ionisation_energy_eV": 7.15, "bare_electron_affinity_eV": 4.2}, "film": {"formula": "Mn2Au", "space_group": "I4/mmm", "lattice_lengths_A": [3.306, 3.306, 8.453], "face": "(001)", "cells_in_the_ending": 1, "outer_planes_before_relaxing": "Mn, Mn at 1.4 Å, Au at 2.8 Å", "on_the_relaxed_bare_face": "each element's outermost atom lies at a depth of 0.0 Å for Mn and 2.8 Å for Au", "space_group_note": "The group is that without the spins. The cell was relaxed in a magnetic order of lower symmetry.", "note": "The lattice lengths are the unstrained crystal's, and the bare levels the strained film's.", "bare_work_function_eV": 3.97}, "fit": "5 cells of Mn₂Au(001) on 2 of BiGaO₃(001), with [120] along [1-10], in 55.7 Å² and 125 atoms; the film is strained by +3.5% and −1.6% in the plane and −1.1% along its normal", "values": {"electron_barrier_eV": 0.44, "hole_barrier_eV": 2.5, "work_of_separation_J_per_m2": 1.91, "shortest_distance_across_A": 1.9, "interface_dipole_eV": -0.68}, "standard_errors": {}, "definitions": {"electron_barrier_eV": "The substrate's conduction edge less the Fermi level.", "hole_barrier_eV": "The Fermi level less the substrate's valence edge.", "work_of_separation_J_per_m2": "The energy to part the interface into two relaxed slabs, with the film still strained.", "shortest_distance_across_A": "The shortest distance between an atom of the substrate and one of the film.", "interface_dipole_eV": "How far joining raises the film's levels against the substrate's, from where a common vacuum level puts them."}, "search": ["the learned potential PET-MAD, with D3's dispersion, relaxed 32 placings of 2 pairs of endings, and has a work of separation of 3.42 J/m² for this one", "BiGaO₃ ends, before relaxing and in one cell of its face, in O, BiGa at 1.2 Å, O₂ at 2.0 Å, O₂ at 3.0 Å (the cut goes through a plane of O₂, and leaves it partly filled, with O)", "Mn₂Au ends, before relaxing and in one cell of its face, in Mn, Mn at 1.4 Å, Au at 2.8 Å", "the potential has no spin, and was given V in place of Mn", "in the search, magnetic Mn₂Au kept its bulk's structure throughout"], "other_endings": [], "bonding": "shortest distance across 1.90 Å (Mn–O, the film's atom first); contacts within 1.17 times their covalent radii and 0.7 Å of both atoms' shortest: Mn–O 19.8 per nm² at 1.90–2.28 Å, Mn–Ga 1.8 per nm² at 2.61 Å, Mn–Bi 1.8 per nm² at 2.86 Å", "magnetism": ["bulk Mn₂Au is antiferromagnetic, with 4.0 µB on Mn, which came lowest from 8 collinear starts in VASP's r²SCAN before it was relaxed, by 216 meV for each magnetic atom; longer and non-collinear orders weren't tried, and the real crystal's may differ", "in our DFT code's spheres, which differ from VASP's, its magnetic atoms nearest the interface have 3.2 to 3.8 µB on Mn, against 4.2 µB on Mn at the bare face; inside the slab they have 4.0 µB on Mn", "Mn₂Au's cells are counted as magnetic ones, and its slab's moments needn't cancel", "with spins started as in the bulk, the joined cell has −1.4 µB, and its parts 0.5"], "moments_of_the_structures_atoms_bohr_magnetons": [-0.0, 0.0, 0.0, 0.0, -0.0, 0.0, -0.0, 0.0, 0.0, 0.0, -0.0, 0.0, 0.0, 0.0, -0.0, 0.0, 0.0, 0.0, 0.0, 0.0, 0.0, 0.0, 0.0, 0.0, 0.0, 0.0, -0.0, 0.0, 0.0, -0.0, -0.0, 0.0, -0.0, 0.0, 0.01, 0.08, 0.01, -0.04, 0.01, 0.02, -0.0, 0.0, 0.0, 0.0, -0.0, 0.0, -0.0, 0.0, -0.0, 0.0, -0.0, 0.0, 0.0, 0.0, 0.0, -0.0, -0.0, 0.0, -0.0, 0.0, 0.0, 0.0, 0.0, 0.0, 0.0, 0.0, 0.0, 0.0, 0.0, 0.0, -0.0, 0.0, 0.0, 0.01, -0.0, -0.02, 0.02, 0.01, -0.04, 0.04, -0.07, -4.06, 3.99, -0.0, -3.98, 3.93, -0.02, -4.04, 3.7, -0.07, -4.06, 3.99, -0.0, -3.97, 3.94, 0.01, -3.91, 3.15, -0.08, -4.06, 3.98, -0.01, -4.0, 3.97, -0.03, -4.17, 3.8, -0.07, -4.06, 3.99, -0.0, -3.98, 3.99, -0.03, -3.44, 3.48, -0.07, -4.06, 3.99, -0.0, -4.0, 3.93, 0.0, -3.5, 3.54], "structure": {"cell_A": [[5.143, 5.413, 0.0], [-5.143, 5.413, 0.0], [0.0, 0.0, 46.08]], "symbols": "O Ga Bi O O O O Bi Ga O O Ga Bi O O O O Bi Ga O O Ga Bi O O O O Bi Ga O O Ga Bi O O O O Bi Ga O O Ga Bi O O O O Bi Ga O O Ga Bi O O O O Bi Ga O O Ga Bi O O O O Bi Ga O O Ga Bi O O O O Bi Ga O Au Mn Mn Au Mn Mn Au Mn Mn Au Mn Mn Au Mn Mn Au Mn Mn Au Mn Mn Au Mn Mn Au Mn Mn Au Mn Mn Au Mn Mn Au Mn Mn Au Mn Mn Au Mn Mn Au Mn Mn", "substrate_atoms": 80, "positions_from_the_learned_potential_A": [[-1.75, 8.44, 6.99], [-2.43, 7.45, 8.33], [-0.27, 4.15, 8.0], [0.92, 2.18, 8.65], [-1.51, 5.96, 8.92], [-1.52, 8.67, 9.61], [0.88, 4.85, 10.11], [-0.08, 1.34, 10.42], [2.45, 4.16, 10.76], [1.88, 2.68, 11.77], [-1.83, 5.4, 11.83], [-2.57, 6.77, 12.88], [-0.0, 4.06, 13.15], [-3.96, 5.93, 13.77], [-1.19, 7.61, 13.77], [3.96, 4.9, 14.78], [1.19, 3.22, 14.78], [-0.0, 1.35, 15.4], [2.57, 4.06, 15.66], [-1.85, 8.12, 16.74], [-3.29, 5.41, 16.74], [-2.57, 6.77, 17.82], [-0.0, 4.06, 18.09], [1.19, 2.19, 18.71], [-1.19, 5.93, 18.71], [-1.19, 8.63, 19.72], [1.19, 4.9, 19.72], [-0.0, 1.35, 20.34], [2.57, 4.06, 20.6], [2.08, 2.79, 21.86], [-1.83, 5.4, 21.66], [-2.63, 6.58, 22.76], [0.17, 3.45, 23.05], [0.71, 0.95, 23.17], [-1.73, 7.11, 24.3], [-1.35, 9.22, 26.24], [1.39, 3.68, 24.73], [-4.45, 5.63, 26.41], [2.41, 2.57, 25.81], [-1.23, 5.06, 27.51], [-1.75, 3.03, 6.99], [2.71, 7.45, 8.33], [-0.27, 9.56, 8.0], [0.92, 7.59, 8.65], [3.63, 5.96, 8.92], [-1.52, 3.26, 9.61], [-4.26, 4.85, 10.11], [-0.08, 6.75, 10.42], [-2.69, 4.16, 10.76], [1.88, 8.09, 11.77], [3.31, 5.4, 11.83], [2.57, 6.77, 12.88], [-0.0, 9.47, 13.15], [1.19, 5.93, 13.77], [-1.19, 2.19, 13.77], [-1.19, 4.9, 14.78], [1.19, 8.63, 14.78], [-0.0, 6.77, 15.4], [-2.57, 4.06, 15.66], [-1.85, 2.71, 16.74], [1.85, 5.41, 16.74], [2.57, 6.77, 17.82], [-0.0, 9.47, 18.09], [1.19, 7.61, 18.71], [3.96, 5.93, 18.71], [-1.19, 3.22, 19.72], [-3.96, 4.9, 19.72], [-0.0, 6.77, 20.34], [-2.57, 4.06, 20.6], [1.82, 8.2, 21.75], [3.26, 5.44, 21.77], [2.19, 6.71, 22.68], [4.42, 4.92, 23.79], [0.65, 5.76, 23.12], [3.27, 6.74, 24.2], [-1.33, 4.18, 24.63], [1.69, 8.2, 26.27], [-0.16, 5.89, 25.12], [-1.61, 2.6, 25.73], [2.42, 5.72, 27.61], [-2.48, 6.46, 39.09], [1.63, 3.22, 37.68], [-2.48, 6.46, 36.32], [1.63, 3.22, 34.91], [-2.48, 6.46, 33.5], [-1.46, 4.3, 32.14], [-2.48, 6.46, 30.73], [1.63, 3.22, 29.32], [-2.48, 6.46, 27.96], [0.6, 5.38, 39.09], [-0.43, 7.55, 37.68], [0.6, 5.38, 36.32], [-0.43, 7.55, 34.91], [0.6, 5.38, 33.5], [1.63, 3.22, 32.14], [0.6, 5.38, 30.73], [-0.43, 7.55, 29.32], [0.6, 5.38, 27.96], [1.63, 8.63, 39.09], [-4.54, 5.38, 37.68], [1.63, 8.63, 36.32], [-4.54, 5.38, 34.91], [1.63, 8.63, 33.5], [2.66, 6.46, 32.14], [1.63, 8.63, 30.73], [-4.54, 5.38, 29.32], [1.63, 8.63, 27.96], [-0.43, 2.13, 39.09], [-1.46, 4.3, 37.68], [-0.43, 2.13, 36.32], [-1.46, 4.3, 34.91], [-0.43, 2.13, 33.5], [-4.54, 5.38, 32.14], [-0.43, 2.13, 30.73], [-1.46, 4.3, 29.32], [-0.43, 2.13, 27.96], [3.69, 4.3, 39.09], [2.66, 6.46, 37.68], [3.69, 4.3, 36.32], [2.66, 6.46, 34.91], [3.69, 4.3, 33.5], [-0.43, 7.55, 32.14], [3.69, 4.3, 30.73], [2.66, 6.46, 29.32], [3.69, 4.3, 27.96]], "relaxed_positions_A": [[-1.75, 8.44, 6.99], [-2.43, 7.45, 8.33], [-0.27, 4.15, 8.0], [0.92, 2.18, 8.65], [-1.51, 5.96, 8.92], [-1.52, 8.67, 9.61], [0.88, 4.85, 10.11], [-0.08, 1.34, 10.42], [2.45, 4.16, 10.76], [1.88, 2.68, 11.77], [-1.83, 5.4, 11.83], [-2.57, 6.77, 12.88], [0.0, 4.06, 13.15], [-3.96, 5.93, 13.77], [-1.19, 7.61, 13.77], [3.96, 4.9, 14.78], [1.19, 3.22, 14.78], [0.0, 1.35, 15.4], [2.57, 4.06, 15.66], [-1.85, 8.12, 16.74], [-3.29, 5.41, 16.74], [-2.57, 6.77, 17.82], [0.0, 4.06, 18.09], [1.19, 2.19, 18.71], [-1.19, 5.93, 18.71], [-1.19, 8.63, 19.72], [1.19, 4.9, 19.72], [0.0, 1.35, 20.34], [2.57, 4.06, 20.6], [1.98, 2.67, 21.68], [-1.77, 5.31, 21.73], [-2.66, 6.6, 22.68], [-0.06, 3.79, 23.01], [0.74, 0.8, 23.08], [-1.82, 7.2, 24.25], [-1.74, 8.48, 26.8], [1.34, 3.96, 24.65], [-4.83, 6.26, 26.67], [2.14, 2.57, 25.49], [-1.44, 5.0, 27.74], [-1.75, 3.03, 6.99], [2.71, 7.45, 8.33], [-0.27, 9.56, 8.0], [0.92, 7.59, 8.65], [3.63, 5.96, 8.92], [-1.52, 3.26, 9.61], [-4.26, 4.85, 10.11], [-0.08, 6.75, 10.42], [-2.69, 4.16, 10.76], [1.88, 8.09, 11.77], [3.31, 5.4, 11.83], [2.57, 6.77, 12.88], [0.0, 9.47, 13.15], [1.19, 5.93, 13.77], [-1.19, 2.19, 13.77], [-1.19, 4.9, 14.78], [1.19, 8.63, 14.78], [0.0, 6.77, 15.4], [-2.57, 4.06, 15.66], [-1.85, 2.71, 16.74], [1.85, 5.41, 16.74], [2.57, 6.77, 17.82], [0.0, 9.47, 18.09], [1.19, 7.61, 18.71], [3.96, 5.93, 18.71], [-1.19, 3.22, 19.72], [-3.96, 4.9, 19.72], [0.0, 6.77, 20.34], [-2.57, 4.06, 20.6], [1.82, 8.15, 21.67], [3.19, 5.36, 21.83], [2.19, 6.7, 22.65], [4.5, 5.02, 23.99], [0.53, 5.95, 23.13], [3.27, 6.86, 24.14], [-1.47, 4.3, 24.54], [1.05, 8.19, 25.43], [-0.11, 6.15, 25.21], [-2.18, 2.82, 25.53], [2.0, 6.18, 27.66], [-2.84, 6.87, 39.31], [1.28, 3.62, 37.9], [-2.84, 6.87, 36.54], [1.28, 3.62, 35.13], [-2.84, 6.87, 33.72], [-1.78, 4.71, 32.36], [-2.84, 6.88, 30.92], [1.22, 3.53, 29.56], [-2.4, 6.93, 28.12], [0.25, 5.79, 39.31], [-0.78, 7.95, 37.9], [0.25, 5.79, 36.54], [-0.78, 7.95, 35.13], [0.25, 5.79, 33.72], [1.27, 3.6, 32.35], [0.3, 5.77, 30.98], [-0.66, 7.96, 29.67], [0.28, 5.7, 28.29], [1.28, 9.04, 39.31], [-4.89, 5.79, 37.9], [1.28, 9.04, 36.54], [-4.89, 5.79, 35.13], [1.28, 9.04, 33.72], [2.32, 6.87, 32.34], [1.3, 9.05, 30.99], [-4.88, 5.75, 29.49], [0.48, 8.63, 27.3], [-0.78, 2.54, 39.31], [-1.81, 4.7, 37.9], [-0.78, 2.54, 36.54], [-1.81, 4.7, 35.13], [-0.78, 2.54, 33.72], [-4.91, 5.81, 32.31], [-0.82, 2.53, 30.89], [-1.85, 4.74, 29.65], [-1.01, 3.02, 27.86], [3.33, 4.7, 39.31], [2.31, 6.87, 37.9], [3.33, 4.7, 36.54], [2.31, 6.87, 35.13], [3.33, 4.7, 33.72], [-0.79, 7.96, 32.36], [3.31, 4.71, 30.9], [2.29, 6.95, 29.44], [3.09, 4.6, 28.1]], "largest_force_eV_per_A": 0.071}, "notes_on_the_results": {"warnings": ["BiGaO₃'s bare levels, and so the dipole, are those of its partly filled plane, and may be far from a real surface's. So may the line-up, where the crystals hardly bond.", "The joined cell has rearranged, moving an atom of O in BiGaO₃ by 2.9 Å and an atom of Mn in Mn₂Au by 1.3 Å, and another search could end elsewhere.", "The crystals have begun to react or mix, and the values include that. These atoms have lost at least half of their shortest bonds to their own crystal, and are bonded to the other: 1 Bi of BiGaO₃ (from O to Mn) and 2 O of BiGaO₃ (from Ga to Mn)."]}, "run_times": ["structure search with the learned potential PET-MAD and D3 (125 atoms): 319 s on 16 vCPUs (Intel Xeon).", "r²SCAN+rVV10 potentials and edges of a bulk crystal in our DFT code (20 atoms): 7 s on 16 vCPUs (AMD EPYC).", "HSE06 band edges of a bulk crystal in our DFT code (20 atoms): 26 s on 60 vCPUs (AMD EPYC).", "r²SCAN+rVV10 relaxation of a slab in our DFT code, 5 runs (45 to 125 atoms): 53 to 1,489 s each on 16 vCPUs (AMD EPYC, Intel Xeon).", "r²SCAN+rVV10 single point of a slab in our DFT code (125 atoms): 550 s on 60 vCPUs (Intel Xeon).", "r²SCAN+rVV10 single point of a slab in our DFT code, 2 runs (45 to 80 atoms): 91 to 177 s each on 16 vCPUs (AMD EPYC)."]}